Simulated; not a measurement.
{"step": "In• + HCl → In–Cl + H", "site": "a dangling bond on In, backed by two As and two O", "place": "1.0 Å into the InAs from interface 1, the upper cation-terminated (001) face of InAs under Al₂O₃", "stack": "Al₂O₃ on In-terminated InAs(001)", "series": ["a molecule that passivates one dangling bond and frees an H atom (at H100, a dangling bond on In, backed by two As and two O) in a stack of Al₂O₃ on In-terminated InAs(001), by the molecule", "the step X• + HCl → X–Cl + H (X is the site's own atom), at the dangling bonds in a stack of Al₂O₃ on In-terminated InAs(001)"], "model": "The clean cell has 256 atoms and is 12.2 × 12.2 Å in the plane. It repeats 16 Å of InAs and 13 Å of amorphous Al₂O₃, with no vacuum. The cell is a periodic stack of 16 Å of InAs(001), at its own r²SCAN lattice in the plane, and 13 Å of amorphous Al₂O₃, of about 3.2 g/cm³. The channel's two faces have 34 In–O and 2 In–H bonds. The film has just enough oxygen to close every shell. The learned potentials NEP89 and PET-MAD melted the film and cooled it over about 140 ps, with restraints that kept the faces' chosen bonds, the layers and a small dipole, and kept it from crystallising. It was chosen from several such quenches for a clean gap and a weak field in the channel, in r²SCAN. r²SCAN made and undid 24 defects in it, to let it settle, and relaxed its atoms and its period. A real interface has many local structures, and this is only one model.", "method": "Plane-wave PAW DFT, with waves that fade out about a cutoff of 510 eV and end at 561, the one k-point (¼, ¼, ¼) and 0.01 eV of Gaussian smearing. A model of springs sketched routes for this step, with its possible partners and the sides from which they meet. PET-MAD and another learned potential followed those, and proposed 4 routes. The meta-GGA r²SCAN took a single point at each one's top, and relaxed the ends of each, with all atoms free in a fixed lattice.", "no_result": "No barrier could be calculated, as no route that was tried had both two stable ends and a converged band.", "each_route_in_r²SCAN": ["Its start relaxed to the end's bonds, or most of the way.", "Its start relaxed to the end's bonds, or most of the way.", "Its start relaxed to the end's bonds, or most of the way.", "Its start relaxed to the end's bonds, or most of the way."], "what_one_route's_ends_relaxed_to_in_r²SCAN": {"start": [{"atom": "Cl257", "bonds_angstrom": {"In88": 2.672, "In87": 2.791}, "bond_angles_degrees": [137.1]}, {"atom": "H258", "bonds_angstrom": {"As77": 1.562}}, {"atom": "In88", "bonds_angstrom": {"O91": 2.143, "As79": 2.574, "As80": 2.67, "Cl257": 2.672}, "bond_angles_degrees": [73.5, 88.2, 92.7, 122.7, 131.5, 133.5]}], "end": [{"atom": "Cl257", "bonds_angstrom": {"In88": 2.549, "In87": 2.696}, "bond_angles_degrees": [148.4]}, {"atom": "H258", "bonds_angstrom": {"In86": 1.9}}, {"atom": "In88", "bonds_angstrom": {"O91": 2.147, "O227": 2.413, "Cl257": 2.549, "As79": 2.592, "As80": 2.697}}]}, "run_times": ["r²SCAN relaxation (256 atoms): 126 s on 16 vCPUs (AMD EPYC).", "r²SCAN single point with a search for lower states in the DFT code (256 atoms): 169 s on 32 vCPUs (Intel Xeon).", "sketches of the reaction's routes from a model of springs: 3 s on 2 vCPUs (AMD EPYC).", "searches for saddles and their ends with a learned potential, and not DFT (257 atoms): 26 s on one shared H100.", "r²SCAN single point, 4 runs (257 atoms): 142 to 306 s each on 16 vCPUs (AMD EPYC, Intel Xeon, Intel Xeon 6975P-C).", "r²SCAN relaxation of a reaction's end in the DFT code, 12 runs (257 atoms): 310 to 1,780 s each on 16 vCPUs (AMD EPYC, AMD EPYC 9755, Intel Xeon, Intel Xeon 6975P-C).", "search of the reaction's routes with the learned potential PET-MAD (257 atoms): 819 s on 16 vCPUs (Intel Xeon)."]}